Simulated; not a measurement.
{"series": "Adsorption of aldehydes and ketones on W(110), with half a layer of O in threefold hollows (2×1)", "what_changes": "the groups on the carbonyl", "about": "These values are gathered from the members' own records, and the series may have further members that aren't given here. A pair of members is compared in the methods that have both. The methods disagree on it if two put it in opposite orders, each by more than any stated margin, and it's otherwise too close to tell if one is within that margin. Signs are counted likewise. A percentage is null where the mean size is within the margin. Agreement between methods doesn't show that they're right.", "quantities": [{"quantity": "adsorption energy, in eV", "methods_and_checks": ["Plane-wave PAW DFT, with one adsorbate in a periodic slab's cell. A learned potential proposed the poses, r²SCAN+rVV10 relaxed the best, and the other functionals took its lowest structure, which they relaxed again on metals and left as it was elsewhere, so another form may be lower in them. Each value is for the lowest structure found in which the adsorbate stays whole, counted from the clean slab and the free adsorbate, and is negative for binding. A member that reacted in every start, or in effect in its lowest structure, is missing. Reactions weren't searched for and no barrier was calculated, so a member with no remark on a lower product may be only metastable too. Members can also differ in their cell, as each one's coverage shows, and unlike surfaces in their slab's thickness and in how fully they're ended."], "members": [{"member": "MeCHO", "note": "0.9 per nm²; O bonded to the surface's W at 2.08 Å; its class is unchecked against measurements", "r²SCAN+rVV10": -1.76, "rev-vdW-DF2": -1.52, "vdW-DF2": -0.91}, {"member": "acetone", "note": "0.9 per nm²; O bonded to the surface's W at 2.19 Å; its class is unchecked against measurements", "r²SCAN+rVV10": -1.25, "rev-vdW-DF2": -1.1, "vdW-DF2": -0.79}, {"member": "butanal", "note": "0.9 per nm²; O bonded to the surface's W at 2.06 Å; its class is unchecked against measurements", "r²SCAN+rVV10": -1.87, "rev-vdW-DF2": -1.64, "vdW-DF2": -1.01}, {"member": "benzaldehyde", "note": "0.9 per nm²; O bonded to the surface's W at 2.07 Å; its class is unchecked against measurements", "r²SCAN+rVV10": -1.9, "rev-vdW-DF2": -1.63, "vdW-DF2": -0.96}], "agreement": {"margin": 0.05, "all methods": {"on_each_member's_sign": {"agree": 4, "disagree": 0}, "on_each_pair's_order": {"agree": 4, "disagree": 0, "too_close_to_tell": 2}}, "rev-vdW-DF2 against r²SCAN+rVV10": {"on_each_member's_sign": {"agree": 4, "disagree": 0}, "on_each_pair's_order": {"agree": 5, "disagree": 0, "too_close_to_tell": 1}, "mean_difference": 0.223, "mean_absolute_difference_as_percent_of_the_mean_size": 13.1, "mean_absolute_difference_in_changes_between_members_as_percent_of_their_mean_size": 18.0}, "vdW-DF2 against r²SCAN+rVV10": {"on_each_member's_sign": {"agree": 4, "disagree": 0}, "on_each_pair's_order": {"agree": 4, "disagree": 0, "too_close_to_tell": 2}, "mean_difference": 0.777, "mean_absolute_difference_as_percent_of_the_mean_size": 45.9, "mean_absolute_difference_in_changes_between_members_as_percent_of_their_mean_size": 70.4}}}]}